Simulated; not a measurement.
{"property": "capture of carriers at a defect's level", "host": "zinc-blende GaAs", "formula": "GaAs", "space_group": "F-43m", "defect": "an interstitial H", "symbol": "H_i", "level": "(0/-1)", "method": "Every value is calculated by DFT, and not measured, in a plane-wave PAW program. The cell has 216 sites, on r²SCAN's lattice. Each charge's start came from a search of many sites, shapes and spins in r²SCAN and HSE06, on an earlier build. HSE06 relaxed those starts. To find two states that a downhill path joins, one charge's structure is then given the other charge and relaxed. There is no spin–orbit coupling, dispersion term, vibrational entropy or narrowing of the gap by vibrations.", "no_result_in_HSE06": "When the lowest H_i(0) was given an electron, it relaxed to a state 1.07 eV above the lowest H_i(-1). When the lowest H_i(-1) was given a hole, a carrier stayed spread over the cell as it relaxed. No two localised states with their level in the gap were obtained. So it has no curves, which doesn't show that the real defect lacks this level.", "run_times": ["HSE06 relaxation and search for lower electronic states in the DFT code, 4 runs (217 atoms): 45 to 55 s each on one H200."]}